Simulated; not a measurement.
{"series": "Guests on sites of N at the I2 stacking fault on (0 0 0 1) in wurtzite AlN", "what_changes": "the guest", "about": "These values are gathered from the members' own records, and the series may have further members that aren't given here. A pair of members is compared in the methods that have both. The methods disagree on it if two put it in opposite orders, each by more than any stated margin, and it's otherwise too close to tell if one is within that margin. Signs are counted likewise. A percentage is null where the mean size is within the margin. Agreement between methods doesn't show that they're right.", "quantities": [{"quantity": "the segregation energy on the site nearest the fault's middle, in eV", "methods_and_checks": [{"for": ["a vacancy of N, at a charge of +1", "O on a site of N, at a charge of +1", "S on a site of N, at a charge of +1", "Se on a site of N, at a charge of +1", "Te on a site of N, at a charge of +1"], "about": "Each energy is against a site far from the fault, and is negative where the fault binds the guest. The fault is polar: in r²SCAN an electron's potential energy steps by −0.576 eV across it, as the height rises towards the cation face. So a positive guest lies 0.576 eV higher anywhere above the fault, until free carriers screen the step. Its energies are shifted to count from the crystal on the other side, with the repeated cell's own field taken out. Every method takes r²SCAN's step, so they agree more than they otherwise would. r²SCAN relaxed a member in the DFT code, with plane waves and PAW, and any other functional is a single point on that structure, scaled to its own volume but for HSE06 and TASK. No segregation energy has been checked against a measurement."}, {"for": ["C on a site of N, at a charge of −1", "Si on a site of N, at a charge of −1", "Ge on a site of N, at a charge of −1", "Sn on a site of N, at a charge of −1"], "about": "Each energy is against a site far from the fault, and is negative where the fault binds the guest. The fault is polar: in r²SCAN an electron's potential energy steps by −0.576 eV across it, as the height rises towards the cation face. So a negative guest lies 0.576 eV higher anywhere below the fault, until free carriers screen the step. Its energies are shifted to count from the crystal on the other side, with the repeated cell's own field taken out. Every method takes r²SCAN's step, so they agree more than they otherwise would. r²SCAN relaxed a member in the DFT code, with plane waves and PAW, and any other functional is a single point on that structure, scaled to its own volume but for HSE06 and TASK. No segregation energy has been checked against a measurement."}, {"for": ["P on a site of N, neutral", "As on a site of N, neutral", "Sb on a site of N, neutral", "Bi on a site of N, neutral"], "about": "Each energy is against a site far from the fault, and is negative where the fault binds the guest. r²SCAN relaxed a member in the DFT code, with plane waves and PAW, and any other functional is a single point on that structure, scaled to its own volume but for HSE06 and TASK. No segregation energy has been checked against a measurement."}], "members": [{"member": "a vacancy of N, at a charge of +1", "r2SCAN": 0.206, "HSE06": 0.193, "PBEsol": 0.199}, {"member": "C on a site of N, at a charge of −1", "r2SCAN": 0.296, "HSE06": 0.296, "PBEsol": 0.294}, {"member": "O on a site of N, at a charge of +1", "r2SCAN": 0.225, "HSE06": 0.223, "PBEsol": 0.227}, {"member": "Si on a site of N, at a charge of −1", "r2SCAN": -0.032, "HSE06": -0.057, "PBEsol": -0.025}, {"member": "P on a site of N, neutral", "r2SCAN": -0.28, "HSE06": -0.293, "PBEsol": -0.259}, {"member": "S on a site of N, at a charge of +1", "r2SCAN": -0.005, "HSE06": -0.015, "PBEsol": 0.017}, {"member": "Ge on a site of N, at a charge of −1", "r2SCAN": -0.011, "HSE06": -0.04, "PBEsol": -0.011}, {"member": "As on a site of N, neutral", "r2SCAN": -0.315, "HSE06": -0.332, "PBEsol": -0.294}, {"member": "Se on a site of N, at a charge of +1", "r2SCAN": -0.059, "HSE06": -0.072, "PBEsol": -0.033}, {"member": "Sn on a site of N, at a charge of −1", "r2SCAN": -0.137, "HSE06": -0.166, "PBEsol": -0.137}, {"member": "Sb on a site of N, neutral", "r2SCAN": -0.426, "HSE06": -0.445, "PBEsol": -0.4}, {"member": "Te on a site of N, at a charge of +1", "r2SCAN": -0.156, "HSE06": -0.171, "PBEsol": -0.121}, {"member": "Bi on a site of N, neutral", "r2SCAN": -0.434, "HSE06": -0.452, "PBEsol": -0.413}], "agreement": {"margin": 0.01, "all methods": {"on_each_member's_sign": {"agree": 12, "disagree": 1}, "on_each_pair's_order": {"agree": 74, "disagree": 1, "too_close_to_tell": 3}}, "HSE06 against r2SCAN": {"on_each_member's_sign": {"agree": 12, "disagree": 0, "too_close_to_tell": 1}, "on_each_pair's_order": {"agree": 75, "disagree": 0, "too_close_to_tell": 3}, "mean_difference": -0.0156, "mean_absolute_difference_as_percent_of_the_mean_size": 7.9, "mean_absolute_difference_in_changes_between_members_as_percent_of_their_mean_size": 3.7}, "PBEsol against r2SCAN": {"on_each_member's_sign": {"agree": 12, "disagree": 0, "too_close_to_tell": 1}, "on_each_pair's_order": {"agree": 74, "disagree": 1, "too_close_to_tell": 3}, "mean_difference": 0.0132, "mean_absolute_difference_as_percent_of_the_mean_size": 7.4, "mean_absolute_difference_in_changes_between_members_as_percent_of_their_mean_size": 5.6}}}, {"quantity": "the segregation energy on the next site, 2.2 Å from the fault's middle, in eV", "methods_and_checks": [{"for": ["a vacancy of N, at a charge of +1", "O on a site of N, at a charge of +1", "S on a site of N, at a charge of +1", "Se on a site of N, at a charge of +1", "Te on a site of N, at a charge of +1"], "about": "Each energy is against a site far from the fault, and is negative where the fault binds the guest. The fault is polar: in r²SCAN an electron's potential energy steps by −0.576 eV across it, as the height rises towards the cation face. So a positive guest lies 0.576 eV higher anywhere above the fault, until free carriers screen the step. Its energies are shifted to count from the crystal on the other side, with the repeated cell's own field taken out. Every method takes r²SCAN's step, so they agree more than they otherwise would. r²SCAN relaxed a member in the DFT code, with plane waves and PAW, and any other functional is a single point on that structure, scaled to its own volume but for HSE06 and TASK. No segregation energy has been checked against a measurement."}, {"for": ["C on a site of N, at a charge of −1", "Si on a site of N, at a charge of −1", "Ge on a site of N, at a charge of −1", "Sn on a site of N, at a charge of −1"], "about": "Each energy is against a site far from the fault, and is negative where the fault binds the guest. The fault is polar: in r²SCAN an electron's potential energy steps by −0.576 eV across it, as the height rises towards the cation face. So a negative guest lies 0.576 eV higher anywhere below the fault, until free carriers screen the step. Its energies are shifted to count from the crystal on the other side, with the repeated cell's own field taken out. Every method takes r²SCAN's step, so they agree more than they otherwise would. r²SCAN relaxed a member in the DFT code, with plane waves and PAW, and any other functional is a single point on that structure, scaled to its own volume but for HSE06 and TASK. No segregation energy has been checked against a measurement."}, {"for": ["P on a site of N, neutral", "As on a site of N, neutral", "Sb on a site of N, neutral", "Bi on a site of N, neutral"], "about": "Each energy is against a site far from the fault, and is negative where the fault binds the guest. r²SCAN relaxed a member in the DFT code, with plane waves and PAW, and any other functional is a single point on that structure, scaled to its own volume but for HSE06 and TASK. No segregation energy has been checked against a measurement."}], "members": [{"member": "a vacancy of N, at a charge of +1", "r2SCAN": 0.459, "HSE06": 0.456, "PBEsol": 0.447}, {"member": "C on a site of N, at a charge of −1", "r2SCAN": 0.017, "HSE06": 0.016, "PBEsol": 0.026}, {"member": "O on a site of N, at a charge of +1", "r2SCAN": 0.504, "HSE06": 0.503, "PBEsol": 0.496}, {"member": "Si on a site of N, at a charge of −1", "r2SCAN": -0.194, "HSE06": -0.199, "PBEsol": -0.168}, {"member": "P on a site of N, neutral", "r2SCAN": -0.169, "HSE06": -0.177, "PBEsol": -0.156}, {"member": "S on a site of N, at a charge of +1", "r2SCAN": 0.411, "HSE06": 0.404, "PBEsol": 0.412}, {"member": "Ge on a site of N, at a charge of −1", "r2SCAN": -0.178, "HSE06": -0.185, "PBEsol": -0.155}, {"member": "As on a site of N, neutral", "r2SCAN": -0.169, "HSE06": -0.178, "PBEsol": -0.156}, {"member": "Se on a site of N, at a charge of +1", "r2SCAN": 0.428, "HSE06": 0.417, "PBEsol": 0.427}, {"member": "Sn on a site of N, at a charge of −1", "r2SCAN": -0.173, "HSE06": -0.176, "PBEsol": -0.143}, {"member": "Sb on a site of N, neutral", "r2SCAN": -0.138, "HSE06": -0.15, "PBEsol": -0.126}, {"member": "Te on a site of N, at a charge of +1", "r2SCAN": 0.503, "HSE06": 0.485, "PBEsol": 0.492}, {"member": "Bi on a site of N, neutral", "r2SCAN": -0.093, "HSE06": -0.106, "PBEsol": -0.082}], "agreement": {"margin": 0.01, "all methods": {"on_each_member's_sign": {"agree": 13, "disagree": 0}, "on_each_pair's_order": {"agree": 71, "disagree": 0, "too_close_to_tell": 7}}, "HSE06 against r2SCAN": {"on_each_member's_sign": {"agree": 13, "disagree": 0}, "on_each_pair's_order": {"agree": 71, "disagree": 0, "too_close_to_tell": 7}, "mean_difference": -0.00754, "mean_absolute_difference_as_percent_of_the_mean_size": 2.9, "mean_absolute_difference_in_changes_between_members_as_percent_of_their_mean_size": 1.7}, "PBEsol against r2SCAN": {"on_each_member's_sign": {"agree": 13, "disagree": 0}, "on_each_pair's_order": {"agree": 71, "disagree": 0, "too_close_to_tell": 7}, "mean_difference": 0.00815, "mean_absolute_difference_as_percent_of_the_mean_size": 4.9, "mean_absolute_difference_in_changes_between_members_as_percent_of_their_mean_size": 4.8}}}]}